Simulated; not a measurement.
{"formula": "TlSc(SO4)2", "space_group": "C2/m", "property": "effective masses", "method": {"name": "r²SCAN without spin–orbit coupling or phonons, as the bare bands' conductivity masses, averaged over each edge's carriers at 300 K", "program": "The DFT code and BoltzTraP2 26.3.1"}, "notes": ["A carrier's mass is the harmonic mean over directions.", "The distance to the next band is the least at one k-point, among the states within 0.1 eV of the edge.", "Values are capped at 50 mₑ. A heavier mass is only rough, and the interpolation's noise can make it far too light.", "Coordinates of k are in the reciprocal axes of the conventional cell.", "The remaining notes are on the crystal's structure and ground state.", "The gap in r²SCAN is typically 20 to 30% too narrow, by our tests."], "caution": "Some of these results are doubtful; see the notes after them.", "values": {"electron_mass_mₑ": 3.6, "electron_masses_by_direction_mₑ": {"along b": 1.3, "along a": 19, "normal to the ab plane": "over 50"}, "electron_density_of_states_mass_mₑ": 8.8, "effective_density_of_conduction_states_at_300_K_per_cm3": 6.5e+20, "conduction_bottom_at": "zone-boundary point k = (1, 0, −0.5)", "distance_to_the_next_conduction_band_eV": 0.1, "hole_mass_mₑ": 5.2, "hole_masses_by_direction_mₑ": {"along b": 2.6, "at 10° from [10−1]": 6.1, "at 8° from [101]": 34}, "hole_density_of_states_mass_mₑ": 10, "effective_density_of_valence_states_at_300_K_per_cm3": 7.9e+20, "valence_top_at": "zone-boundary point k = (0, 0, 0.5)", "distance_to_the_next_valence_band_eV": 0.03}, "structure": {"cell": {"a": 8.592, "b": 5.308, "c": 8.243, "beta": 94.19}, "sites": [["Tl", "2a", 0, 0, 0], ["Sc", "2c", 0, 0, 0.5], ["S", "4i", 0.3654, 0, 0.7047], ["O", "4i", 0.2317, 0, 0.5808], ["O", "4i", 0.3176, 0, 0.8697], ["O", "8j", 0.0378, 0.2733, 0.3234]], "relaxed_in": "r²SCAN", "starting_structure": "a guess, made by putting other elements into another crystal's structure, and relaxing or resizing it with learned potentials"}, "ground_state": {"method": "r²SCAN", "program": "dft", "energy_above_hull_meV_per_atom": 0, "magnetic_order": "none"}, "notes_on_the_results": {"notes": ["The conduction band comes within 0.02 eV of its bottom at the zone-boundary point k = (0, 0, 0.5) too.", "Electrons, whose edge lies at the zone-boundary point k = (1, 0, −0.5): 1.30 mₑ along b, 19.0 along a and 770 normal to the ab plane, with a harmonic mean of 3.64. Their band comes within 0.02 eV of that edge at the zone-boundary point k = (0, 0, 0.5), where the gap counts as direct. Their density-of-states mass, with all bands and valleys, is 8.76 mₑ. At the edge's own wavevector, the next band lies 0.13 eV higher. Among the states within 0.1 eV of the edge, that vertical distance falls to about 0.10 eV.", "HSE06 puts the valence top at zone-boundary point k = (0.5, 0.5, −0.5), so the holes' masses may differ from these."], "on_the_method": {"known_error": "We have no test on bands as narrow as its electrons' and holes', whose masses depend strongly on the functional, and whose real carriers often hop as small polarons."}}, "run_times": {"this_property": ["r²SCAN single point with band energies, 2 runs (12 atoms, 48 k-points): 13 s (bands at 1 k-point) and 19 s (bands at 82 k-points) on 4 vCPUs (Intel Xeon).", "r²SCAN single point with band energies, 4 runs (12 atoms, 48 k-points): from 6 s (bands at 320 k-points) to 15 s (bands at 286 k-points) on 16 vCPUs, summing to 38 s.", "BoltzTraP2, band interpolation and Boltzmann transport (12 atoms, 9 bands, 591 irreducible k-points): 13 s on 4 vCPUs (AMD EPYC).", "Together these used 13 vCPU-minutes."]}}